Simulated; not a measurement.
{"formula": "Ga2SbS4", "space_group": "P4/nnc", "property": "Bader charges", "method": {"name": "r²SCAN, with Bader's analysis of the density", "program": "our DFT code", "known_error": "In our tests on over 100 crystals, our DFT code's and VASP's mean charges of an element differed by 0.01 e in the median, and by about 0.3 e at most, in perchlorates, where our DFT code's match a calculation with all the electrons."}, "notes": ["A Bader charge is not an oxidation state: in a salt it's usually smaller, and in an alloy it also counts how the atoms share the space.", "Our own script averages the atoms' charges, and gives any maximum of the density on a bond between two like atoms of a non-metal or metalloid to those atoms.", "The values leave out spin–orbit coupling.", "The remaining notes are on the crystal's structure and ground state.", "The gap in r²SCAN is typically 20 to 30% too narrow, by our tests.", "With spin–orbit coupling a gap in r²SCAN is usually too narrow, so it needn't be nearer the real one than the gap without."], "structure": {"origin_choice": 2, "cell": {"a": 7.486, "c": 12.097}, "sites": [["Ga", "4c", 0.25, 0.75, 0.75], ["Ga", "4d", 0.25, 0.75, 0], ["Sb", "4e", 0.25, 0.25, 0.1241], ["S", "16k", 0.0847, 0.59, 0.6258]], "relaxed_in": "r²SCAN", "starting_structure": "a guess, made by putting other elements into another crystal's structure, and relaxing or resizing it with learned potentials"}, "values": {"mean_charges_e": {"Ga": 1.31, "Sb": 0.93, "S": -0.89}, "mean_basin_volumes_Å3": {"Ga": 12.1, "Sb": 26.7, "S": 28.7}}, "ground_state": {"method": "r²SCAN", "program": "our DFT code", "energy_above_hull_meV_per_atom": 0, "magnetic_order": "none"}, "notes_on_the_results": {"notes": ["The basins leave out 2% of the cell, where the density is under 0.001 electrons per bohr³."]}, "run_times": {"this_property": ["Our DFT code, r²SCAN single point with Bader charges (28 atoms, 75 k-points): 16 s on 16 vCPUs (AMD EPYC)."]}}